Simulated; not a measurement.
{"film": "amorphous In–Ga–Zn oxide (In:Ga:Zn = 5:1:3)", "defect": "one F in place of an O", "series": "F atoms in place of O in amorphous In–Ga–Zn oxide (In:Ga:Zn = 5:1:3), from site to site", "method": "Plane-wave PAW DFT in our DFT code, at the one k-point (¼, ¼, ¼) and at the film's own fixed lattice. r²SCAN found the structures, with the middle of a smooth cutoff at 330 eV in the searches and then at 540 eV. HSE06, DD-PBE0 and HISS are single points at those structures, at 510 eV. DD-PBE0 has 1/ε∞ = 0.255 of exact exchange, by the film's calculated ε∞, and HISS is a double range-separated hybrid. An even number of electrons was relaxed without spin, and then tested for a lower magnetic state in r²SCAN, but not in the hybrids. \"HSE06, relaxed\" is no single point, but has each structure converged again in HSE06. At each charge DFT relaxed starting structures about the site. Where a first round of those gave a form of the wanted sort, with an even number of electrons, a learned potential proposed more. The lowest form of that sort was taken, which needn't be the lowest in the cell. Where hops were searched, it then settled, step by step, into any lower minimum that it reaches with its charge kept, either over less than 0.2 eV or, if that minimum is no hop away, by a way no higher than its lowest hop. The film wasn't annealed about it. At +1 it's the ion F⁻ at the chosen O's site, or within 2.5 Å of it. At −1, r²SCAN searched for a form that traps two further electrons on metals, of which one lies within 4.2 Å of that site or of the ion. Where there is none, or the level (+1/−1) lies over the conduction edge, it's a shallow donor as far as this search shows, and any such trap is at most metastable. Its starts had the ion at or beside its site, so that form and level are for an ion that has had no time to diffuse away. Parting into a neutral vacancy and a distant ion is often lower, and is estimated apart, where both were calculated. That adds the vacancy's formation energy to that of the added ion that is its cell's lowest in r²SCAN, with no interaction or barrier. Charge 0 wasn't searched, since all three traps of one electron that we tested gave it to the band in a larger cell. A hop moves the defect by over 1.5 Å, or changes which anions are bonded to each other. It keeps its charge all the way, and in r²SCAN has a barrier back of at least 0.15 eV. Ways on which the charge leaves for a band weren't aimed at, and don't count. A move of under 2.5 Å counts only if the ion both loses a metal and gains one. Changing places with an O was hardly searched. A hop may only cross the void that it's in, and leaving that can take several times as much, so the lowest doesn't show how mobile it is. Its hops were aimed at places between the film's atoms. Most leave its own site vacant, though an O may move in. Those by way of a second vacancy, which may be far lower, weren't searched. A hop's barrier is r²SCAN's highest saddle over the start, with no zero-point energy or correction for images. Where it has several, those within 0.1 eV of that one were tested too, and some lower ones, as where its prefactor is large. Its rate adds the waiting time over any of them that lengthens the wait by a quarter or more in some method. An untested one may still be the slowest. A rate is along that one way, and counts no time in any minimum but the start. A hop's end may fall further. A single hop may be undone, so these aren't the activation energies of diffusion. Climbing-image nudged elastic bands (NEBs) ran towards the likeliest neighbouring minima. A saddle was sought at each hump, and any that converged was relaxed down both sides, until saddles, or NEBs with no hump, joined the two ends, or a few rounds had run. The lowest hops found are given, with each sort of end in turn. Rates are from harmonic transition-state theory with quantum modes and no thermal expansion, times Skodje and Truhlar's tunnelling factor for a parabolic barrier. A prefactor is one saddle's rate divided by exp(−barrier/kT), so it includes the zero-point energy, which the barrier leaves out. Every method's rate has r²SCAN's prefactor, in which any other mode within 15 cm⁻¹ of zero counts as 15. The modes are the whole cell's, at the lower cutoff. Structures and charges are r²SCAN's. A way that was still unjoined after a few rounds of NEBs was dropped, unless those put it under every joined hop, in which case more were run. In, Ga and Zn count as bonded to O, F or N within 2.65, 2.35 and 2.5 Å, and to Cl within 0.35 more. Two anions are bonded within 2.1 Å, or 2.3 with Cl. A metal's count of O leaves out an added O₂. Its bond to O is broken or made if it passes that length by 0.15 Å on both sides.", "film's_making": "The film is modelled by 6 cubic, periodic and stoichiometric cells of 168 atoms, with no surface and no hydrogen of their own. A learned potential cooled each from a melt, at 10 K/ps from 1,900 to 700 K, at no pressure. 2 more of this film's cells were dropped for beginning to crystallise. r²SCAN relaxed the cells to zero pressure, though a cube keeps a shear stress of about 1 GPa, and aged them: it put a vacancy (neutral, and +2) or a proton at each O, or a hydride beside each metal atom, relaxed, undid that and relaxed again, and kept any form that was over 0.04 eV lower with no O–O or metal–metal bond. A wider search can still find lower ones. A sputtered or ALD film isn't made so, and its structure may differ.", "known_errors": "At 14 sites of seven such defects in two compositions, r²SCAN's search was repeated with about twice the starts and paths. Two, of F and Cl in an O's place, found lower starts and hadn't ended. Of the others' 14 lowest barriers, eight stayed within 0.05 eV, and six fell, by 3 to 23%, so a lower hop is often missed. Converged again in cells four times as large, in r²SCAN at the lower cutoff, 13 barriers moved by 0.06 eV (root mean square; 4% of their mean), and one of them by about 20%. Another, which moves 26 atoms, didn't converge there. At the same structures, 94 r²SCAN barriers, none of them O₂'s, differed in VASP by 0.05 eV (root mean square; 4% of their mean), and the oxide ion's by 9%. Against the RPA at the same structures, 131 barriers of F, Cl, N₂ and the oxide ion differed by 8% in r²SCAN, 4% in HSE06, 5% in DD-PBE0 and 14% in HISS (root mean squares, over their mean of 1.3 eV). These defects' prefactors weren't tested, and nor was the harmonic approximation.", "lab_check": "We know of no measured barrier or rate that is surely this defect's, so these values are unchecked.", "cell": {"atoms": "In40 Ga8 Zn24 O96", "side_Å": 12.89, "film's_density_g/cm³": 6.31}, "site": "cell 1, site 108 (In2GaZn), an O that was chosen at random, apart from its cell's others", "charges": [{"charge": "+1", "start": {"it_is": "a fluoride ion", "its_anions": [{"atom": "F", "its_metals_(and_how_many_O_each_has)": "Zn at 2.14 Å (4 O), In at 2.23 Å (5 O), In at 2.33 Å (5 O)", "Bader_charge_e": -0.8}]}, "search": "72 relaxations at neighbouring places, 49 NEBs and 48 saddles, some of which may be the same", "hops": [{"hop": "F moves to another place", "its_move_Å": 2.33, "its_metals": {"kept": "Zn", "lost": "In2", "gained": "In"}, "from_its_site_at_the_start_and_the_end_Å": [0.3, 2.5], "an_O_ends_within_1_Å_of_where_it_was": true, "saddles_on_the_way": 3, "at_the_highest": "a rearrangement on the way", "film's_change": {"furthest_move": "O by 3.11 Å", "move_over_0.5_Å": "5 O, 1 F, 1 Ga and 2 Zn", "bonds_broken": "4 In–O, 1 Ga–O and 4 Zn–O", "bonds_made": "3 In–O, 1 Ga–O and 5 Zn–O"}, "saddle": {"its_unstable_mode_moves_most": "O", "its_anions": [{"atom": "F", "its_metals_(and_how_many_O_each_has)": "Ga at 2.02 Å (3 O), In at 2.28 Å (5 O), Zn at 2.32 Å (4 O), In at 2.55 Å (4 O)", "Bader_charge_e": -0.81}], "moving_O's_metals": "Ga at 1.77 Å (3 O), In at 2.14 Å (6 O)", "atoms_within_3.5_Å_of_the_moving_O_xyz": "O 0.00 0.00 0.00; Ga -0.59 -0.40 1.62; In -0.66 1.86 -0.83; In 2.33 1.11 0.75; O -2.55 0.90 -0.24; O 2.60 -0.93 0.34; F 0.54 0.98 2.56; Zn -2.33 -1.15 -1.10; O 1.55 2.20 -0.90; O 0.31 -1.76 2.52; Ga 2.42 -1.46 -1.41; O -2.17 -0.02 2.49; O 1.05 -2.44 -2.17; O -0.32 1.68 -2.99; In 0.28 -0.34 -3.43; O -1.75 -0.82 -2.88; O -0.35 3.41 0.69", "imaginary_wavenumber_cm⁻¹": 114}, "end": {"it_is": "a fluoride ion", "its_anions": [{"atom": "F", "its_metals_(and_how_many_O_each_has)": "Zn at 1.96 Å (5 O), In at 2.21 Å (5 O)", "Bader_charge_e": -0.79}]}, "end_over_the_start_eV": {"r²SCAN": -0.12, "HSE06": -0.07, "DD-PBE0": -0.07, "HISS": -0.03, "HSE06, relaxed": -0.07}, "barrier_eV": {"r²SCAN": 0.75, "HSE06": 0.93, "DD-PBE0": 0.93, "HISS": 1.11, "HSE06, relaxed": 0.93}, "barrier's_range_across_methods": {"eV": 0.36, "percent_of_their_mean": 39}, "zero-point_change_eV": -0.07, "other_saddles_that_slow_it": [{"over_r²SCAN's_highest_eV": {"r²SCAN": -0.01, "HSE06": -0.02, "DD-PBE0": -0.01, "HISS": 0.0}, "imaginary_wavenumber_cm⁻¹": 108, "zero-point_change_eV": -0.07, "prefactor_THz": {"100 °C": 160.0, "250 °C": 130.0, "400 °C": 110.0}}], "rates": {"100 °C": {"prefactor_THz": 370.0, "log10_of_the_rate_per_second": {"r²SCAN": 4.1, "HSE06": 1.6, "DD-PBE0": 1.6, "HISS": -0.9, "HSE06, relaxed": 1.6}, "range_in_decades": 4.9}, "250 °C": {"prefactor_THz": 300.0, "log10_of_the_rate_per_second": {"r²SCAN": 6.8, "HSE06": 5.1, "DD-PBE0": 5.1, "HISS": 3.3, "HSE06, relaxed": 5.1}, "range_in_decades": 3.5}, "400 °C": {"prefactor_THz": 270.0, "log10_of_the_rate_per_second": {"r²SCAN": 8.4, "HSE06": 7.0, "DD-PBE0": 7.0, "HISS": 5.6, "HSE06, relaxed": 7.0}, "range_in_decades": 2.7}}, "notes": ["Its rates count the other saddle given too, while the barrier and the prefactor beside them are those of r²SCAN's highest alone. A height over it is from single points at both saddles, as the search left them, with spin tested only at a narrow gap. Relaxed HSE06 takes HSE06's."]}], "barriers_of_the_other_hops_that_were_found,_in_r²SCAN_at_the_lower_cutoff_eV": [1.73, 2.05, 2.72, 2.88, 3.25, 3.34], "notes": ["While its hops were searched, it settled 0.20 eV under the first search's lowest form, in r²SCAN, and they start from there.", "r²SCAN's search also met a minimum 0.54 eV under the start, with the defect 2.6 Å away and 18 of the atoms moved by over 0.5 Å. That may be a gain of the film's own."]}], "note_on_the_runs": "A run of rough relaxations has up to four, with the time of all and the steps of the longest.", "run_times": ["rough r²SCAN relaxations of a search, in our DFT code, 20 runs (168 atoms): 303 to 2,514 s each on 4 vCPUs (AMD EPYC, Intel Xeon).", "rough r²SCAN bands, with their saddles and descents, in our DFT code, 49 runs (168 atoms): 232 to 6,453 s each on 4 vCPUs (AMD EPYC, Intel Xeon).", "r²SCAN saddle search and single point, in our DFT code (168 atoms): 230 s on 8 vCPUs (AMD EPYC).", "single points in HSE06, DD-PBE0, HISS, with the search for lower states, in our DFT code, 2 runs (168 atoms): 41 to 43 s each on one H100.", "HSE06 saddle search and single point, in our DFT code (168 atoms): 29 s on one H100.", "r²SCAN relaxation and single point, in our DFT code (168 atoms): 189 s on 8 vCPUs (AMD EPYC).", "HSE06 relaxation and single point, in our DFT code (168 atoms): 30 s on one H100.", "the whole cell's rough r²SCAN force constants, by finite differences, in our DFT code, 4 runs (168 atoms): 211 to 282 s each on one H100.", "single points in r²SCAN, HSE06, DD-PBE0, HISS, with the search for lower states, in our DFT code, 3 runs (168 atoms): 47 to 68 s each on one H100."]}